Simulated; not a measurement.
{"material": "P2₁/c La₂Si₂O₇(001) on I4₁/amd CaCrO₄(110)", "family": "junctions of semiconductors and insulators", "design": {"substrate": "CaCrO4", "film": "La2Si2O7", "fit": 1}, "method": "One abrupt interface between two stoichiometric slabs in vacuum, at 0 K, with the film strained to the substrate. Indices are on the axes of each space group's standard setting. Each crystal was relaxed beforehand in r²SCAN+rVV10 in VASP. The learned potential PET-MAD ranked its faces and endings, and with D3 chose the arrangement, and but for magnetic metals and some other magnets set the film's thinning and inner displacements and each slab's far face, which DFT holds as they are. r²SCAN+rVV10 in our DFT code (PAW, 480 eV, dipole correction) relaxed up to 6 Å on each side of the interface, and the same atoms of each slab alone, for up to three pairs of endings. The values are those of the pair with the highest work of separation less the cost of its two cuts, which is the potential's less what the bare slabs gain in DFT. Band edges are those of the unstrained bulk crystals in HSE06, plus any spin–orbit shift from r²SCAN in VASP, lined up by the atoms' potentials in each slab's middle, and followed to the interface along any field there.", "check_against_measurements": {"summary": "The valence offsets were compared with published measurements on 103 pairs, whatever face was measured, and the conduction offsets on 40, many of them derived from measured gaps. They were 0.91 and 0.93 eV off (root mean square). Half of the valence offsets were within 0.38 eV, but 19 missed by over 1 eV, and the worst by 3.9 eV. Sorted afterwards, those with a face that is said to be made neutral by a partly filled plane, or with a warning of a field, did no better than predicting no change, and those with a gap of over 6 eV were about 1.2 eV off. The work and the dipole are unchecked. About a fifth of the library was added after this comparison: most of its magnets, ordered alloys and semimetals, every crystal of over 24 atoms, and those with Pr, Nd or a noble gas.", "properties": {"valence offset": {"bar": "missed, with a mean error in a change of 0.92 eV, against a bar of 0.35 and 1.76 for predicting no change", "least_change_taken_as_resolved": "0.95 eV"}, "conduction offset": {"bar": "missed, with a mean error in a change of 0.70 eV, against a bar of 0.35 and 1.42 for predicting no change", "least_change_taken_as_resolved": "0.95 eV"}}}, "known_limit": "Our DFT code often warns that a k-mesh, which is shifted off Γ, lacks the crystal's symmetry. For 107 bulk crystals with that warning, the HSE06 gaps were within 0.1 eV of VASP's. Its effect on the slabs is untested.", "warnings": ["Only those faces of La₂Si₂O₇ that have small cells were tried, so it may have one of lower energy.", "Nothing tests how far the two crystals would react in time, or whether this interface could be grown. Other faces, endings or oxygen contents can give very different values."], "caution": "Some of these results are doubtful; see the notes after them.", "substrate": {"formula": "CaCrO4", "space_group": "I4_1/amd", "lattice_lengths_A": [7.217, 7.217, 6.256], "face": "(110)", "cells_in_the_ending": 1, "outer_planes_before_relaxing": "O₂, CaCr at 0.9 Å, O₂ at 1.9 Å, O₂ at 2.6 Å", "on_the_relaxed_bare_face": "each element's outermost atom lies at a depth of 0.0 Å for O, 0.9 Å for Cr and 1.1 Å for Ca", "hse06_gap_eV": 3.56, "r2scan_rvv10_gap_without_spin_orbit_coupling_eV": 2.47, "spin_orbit_coupling_included": false, "bare_ionisation_energy_eV": 8.54, "bare_electron_affinity_eV": 4.98}, "film": {"formula": "La2Si2O7", "space_group": "P2_1/c", "lattice_lengths_A": [5.424, 8.746, 14.177], "face": "(001)", "cells_in_the_ending": 1, "outer_planes_before_relaxing": "LaO₂, SiO at 0.9 Å, LaO₂ at 2.1 Å, O₂ at 2.4 Å", "on_the_relaxed_bare_face": "each element's outermost atom lies at a depth of 0.0 Å for O, 1.0 Å for La and 1.1 Å for Si", "note": "The lattice lengths are the unstrained crystal's, and the bare levels the strained film's.", "hse06_gap_eV": 6.95, "r2scan_rvv10_gap_without_spin_orbit_coupling_eV": 5.57, "spin_orbit_coupling_included": true, "bare_ionisation_energy_eV": 7.45, "bare_electron_affinity_eV": 0.5}, "fit": "2 cells of La₂Si₂O₇(001) on 3 of CaCrO₄(110), with [1-10] along [1-10], in 95.8 Å² and 276 atoms; the film is strained by +3.9% and −2.8% in the plane and −0.5% along its normal", "values": {"valence_offset_eV": 0.44, "conduction_offset_eV": 3.83, "work_of_separation_J_per_m2": 0.81, "shortest_distance_across_A": 2.24, "interface_dipole_eV": -0.65, "alignment": "staggered (type II), with the lower conduction edge in CaCrO₄ and the higher valence edge in La₂Si₂O₇"}, "standard_errors": {}, "definitions": {"valence_offset_eV": "The film's valence edge less the substrate's.", "conduction_offset_eV": "The film's conduction edge less the substrate's.", "work_of_separation_J_per_m2": "The energy to part the interface into two relaxed slabs, with the film still strained.", "shortest_distance_across_A": "The shortest distance between an atom of the substrate and one of the film.", "interface_dipole_eV": "How far joining raises the film's levels against the substrate's, from where a common vacuum level puts them."}, "search": ["the learned potential PET-MAD, with D3's dispersion, relaxed 32 placings of 2 pairs of endings, and has a work of separation of 0.87 J/m² for this one", "CaCrO₄ ends, before relaxing and in one cell of its face, in O₂, CaCr at 0.9 Å, O₂ at 1.9 Å, O₂ at 2.6 Å", "La₂Si₂O₇ ends, before relaxing and in one cell of its face, in LaO₂, SiO at 0.9 Å, LaO₂ at 2.1 Å, O₂ at 2.4 Å"], "other_endings": ["in the same DFT with La₂Si₂O₇ ending in LaO, O at 0.4 Å, SiO at 1.2 Å, LaO₂ at 2.4 Å, which ranks 0.17 J/m² behind: valence offset +1.14 eV, conduction offset +4.53 eV, dipole −1.02 eV and work of separation 0.75 J/m², with a bare ionisation energy of 6.39 eV for La₂Si₂O₇ and O–Ca nearest across (its joined cell's furthest atom, of O, moved 1.23 Å; less sure, for a rearranged joined cell)"], "bonding": "shortest distance across 2.24 Å (O–Ca, the film's atom first); contacts within 1.17 times their covalent radii and 0.7 Å of both atoms' shortest: O–Ca 3.1 per nm² at 2.24–2.47 Å, La–O 4.2 per nm² at 2.53–2.74 Å, Si–Ca 1.0 per nm² at 2.97 Å", "structure": {"cell_A": [[-8.702, 5.334, 0.0], [-0.553, -10.668, 0.0], [0.0, 0.0, 56.0]], "symbols": "O O Ca Cr O O O O Ca Cr O O O O Ca Cr O O O O Ca Cr O O O O Ca Cr O O O O Ca Cr O O O O Ca Cr O O O O Ca Cr O O O O Ca Cr O O O O Ca Cr O O O O Ca Cr O O O O Ca Cr O O O O Ca Cr O O O O Ca Cr O O O O Ca Cr O O O O Ca Cr O O O O Ca Cr O O O O Ca Cr O O O O Ca Cr O O O O Ca Cr O O O O Ca Cr O O O O Ca Cr O O O O Ca Cr O O O O Ca Cr O O O O La Si O O La O O O Si Si O O O La O O Si La O O O O La Si O O La O O O Si Si O O O La O O Si La O O O O La Si O O La O O O Si Si O O O La O O Si La O O O O La Si O O La O O O Si Si O O O La O O Si La O O O O La Si O O La O O O Si Si O O O La O O Si La O O O O La Si O O La O O O Si Si O O O La O O Si La O O", "substrate_atoms": 144, "positions_from_the_learned_potential_A": [[-7.2, 1.31, 7.51], [-4.76, -1.33, 7.5], [-3.0, -0.0, 8.58], [-4.63, -2.67, 8.4], [-8.7, 2.35, 9.31], [-3.28, -2.35, 9.33], [-1.96, -4.98, 10.1], [-1.32, -0.35, 10.11], [-1.64, -2.67, 10.98], [-3.27, -5.33, 11.02], [-3.52, -4.01, 11.93], [-8.45, 4.0, 11.93], [-2.73, -1.33, 12.62], [-0.54, -4.01, 12.62], [-4.63, -2.67, 13.54], [-8.98, 0.0, 13.54], [-4.31, -0.38, 14.47], [-7.66, 0.38, 14.47], [-0.32, -2.29, 15.17], [-2.95, -3.04, 15.17], [-3.27, -5.33, 16.09], [-1.63, -2.67, 16.09], [-1.9, -1.32, 17.02], [-1.37, -4.01, 17.02], [-7.08, 1.32, 17.72], [-4.89, -1.32, 17.72], [-2.99, -0.0, 18.65], [-4.63, -2.67, 18.65], [-8.66, 2.29, 19.57], [-3.31, -2.29, 19.57], [-1.95, -4.96, 20.27], [-1.32, -0.38, 20.27], [-1.63, -2.67, 21.2], [-3.27, -5.33, 21.2], [-3.54, -4.0, 22.12], [-8.45, 3.99, 22.11], [-2.75, -1.33, 22.88], [-0.51, -4.09, 22.81], [-4.67, -2.63, 23.76], [-8.96, -0.04, 23.79], [-4.3, -0.36, 24.7], [-7.73, 0.39, 24.79], [-0.38, -2.18, 25.07], [-2.97, -3.06, 25.41], [-3.29, -5.4, 26.16], [-1.54, -2.67, 26.1], [-1.65, -1.43, 27.21], [-1.05, -3.97, 26.95], [-1.77, -9.35, 7.51], [-7.48, 4.01, 7.5], [-6.27, -5.33, 8.58], [-7.35, 2.66, 8.4], [-3.27, -8.32, 9.31], [-6.0, 2.98, 9.33], [-4.68, 0.36, 10.1], [-4.59, -5.69, 10.11], [-4.35, 2.67, 10.98], [-5.99, -0.0, 11.02], [-6.23, 1.33, 11.93], [-3.01, -6.66, 11.93], [-6.0, -6.66, 12.62], [-3.26, 1.33, 12.62], [-7.34, 2.67, 13.54], [-2.99, -0.0, 13.54], [-7.58, -5.71, 14.47], [-1.68, 0.38, 14.47], [-3.59, -7.62, 15.17], [-5.67, 2.29, 15.17], [-5.99, -0.0, 16.09], [-4.35, 2.67, 16.09], [-5.17, -6.66, 17.02], [-4.09, 1.32, 17.02], [-1.65, -9.35, 17.72], [-7.61, 4.01, 17.72], [-6.26, -5.33, 18.65], [-7.34, 2.67, 18.65], [-3.23, -8.38, 19.57], [-6.03, 3.04, 19.57], [-4.67, 0.38, 20.27], [-4.59, -5.71, 20.27], [-4.35, 2.67, 21.2], [-5.99, -0.0, 21.2], [-6.24, 1.34, 22.1], [-3.0, -6.66, 22.13], [-6.06, -6.62, 22.72], [-3.29, 1.35, 22.87], [-7.32, 2.66, 23.6], [-3.02, 0.01, 23.79], [-7.5, -5.69, 24.67], [-1.7, 0.4, 24.71], [-3.64, -7.72, 25.51], [-5.81, 2.36, 25.32], [-6.9, 0.82, 26.97], [-4.54, 2.75, 26.28], [-5.39, -6.43, 26.95], [-4.55, 1.59, 27.38], [-4.49, -4.02, 7.51], [-2.04, -6.66, 7.5], [-0.28, -5.33, 8.58], [-1.91, -8.0, 8.4], [-5.99, -2.98, 9.31], [-0.57, -7.69, 9.33], [-7.95, -4.98, 10.1], [-7.3, -0.35, 10.11], [-7.62, -2.67, 10.98], [-0.0, -0.0, 11.02], [-0.8, -9.34, 11.93], [-5.73, -1.33, 11.93], [-8.72, -1.33, 12.62], [-6.52, -4.01, 12.62], [-1.91, -8.0, 13.54], [-6.26, -5.33, 13.54], [-1.59, -5.71, 14.47], [-4.95, -4.96, 14.47], [-6.3, -2.29, 15.17], [-8.94, -3.04, 15.17], [0.0, 0.0, 16.09], [-7.62, -2.67, 16.09], [-7.88, -1.32, 17.02], [-7.36, -4.01, 17.02], [-4.37, -4.01, 17.72], [-2.17, -6.66, 17.72], [-8.98, -0.0, 18.65], [-1.91, -8.0, 18.65], [-5.94, -3.04, 19.57], [-0.59, -7.62, 19.57], [-7.94, -4.96, 20.27], [-7.3, -0.38, 20.27], [-7.62, -2.67, 21.2], [0.0, 0.0, 21.2], [-0.81, -9.35, 22.14], [-5.72, -1.32, 22.13], [-8.63, -1.4, 22.94], [-6.53, -3.95, 22.85], [-1.93, -8.03, 23.78], [-6.24, -5.31, 23.69], [-1.61, -5.76, 24.65], [-4.87, -5.01, 24.52], [-6.2, -2.83, 25.73], [-8.88, -3.03, 25.61], [-9.21, -5.34, 26.09], [-7.57, -2.8, 26.59], [-7.62, -1.38, 27.38], [-7.64, -4.12, 27.65], [-7.46, 1.22, 47.36], [-4.65, 2.28, 48.5], [-5.51, 0.45, 47.51], [-4.9, -7.31, 47.34], [-5.93, -6.11, 47.11], [-8.21, 4.37, 46.04], [-6.4, -4.29, 46.0], [-6.44, -1.27, 45.96], [-4.45, 2.29, 45.99], [-3.87, -0.17, 45.69], [-3.3, 1.33, 45.32], [-7.85, 4.2, 44.5], [-7.47, -5.22, 44.02], [-7.22, 2.76, 44.04], [-0.61, -0.93, 43.75], [-5.19, -1.04, 43.69], [-3.12, 1.52, 43.73], [-5.76, 0.96, 42.62], [-6.76, 2.23, 42.57], [-6.27, -4.79, 41.88], [-5.97, 3.39, 41.75], [-8.07, 1.85, 41.67], [-3.8, -1.1, 41.59], [-6.29, -1.82, 41.49], [-3.72, 2.02, 41.4], [-4.89, -1.89, 40.67], [-8.62, 4.54, 40.55], [-6.32, -5.59, 39.58], [-7.25, 2.99, 39.53], [-5.06, 1.57, 39.4], [-5.03, -1.16, 39.21], [-7.3, 0.31, 39.18], [-5.73, 0.22, 38.74], [-6.16, -5.36, 37.99], [-8.67, 2.55, 37.54], [-6.86, -3.97, 37.51], [-6.83, -6.71, 37.32], [-4.64, -8.12, 37.2], [-5.56, 0.45, 37.15], [-2.71, 1.0, 36.17], [-6.99, -3.24, 36.06], [-7.62, 3.52, 35.32], [-0.97, -0.64, 35.23], [-8.08, -4.03, 35.13], [-3.81, -6.98, 35.05], [-5.36, 2.14, 34.97], [-5.62, -0.34, 34.84], [-5.12, -7.38, 34.13], [-6.09, -6.1, 34.09], [-8.18, 4.08, 33.05], [-6.66, -4.07, 33.02], [-6.66, -1.52, 32.98], [-4.7, -7.96, 32.67], [-4.4, 0.02, 32.69], [-3.48, 1.29, 32.21], [-7.95, 4.21, 31.46], [-7.57, -5.2, 31.04], [-7.59, 2.74, 30.82], [-0.74, -0.79, 30.85], [-5.47, -0.94, 30.69], [-3.13, 1.07, 30.68], [-6.23, 0.8, 29.51], [-6.54, 2.38, 29.54], [-5.79, -5.22, 29.08], [-5.88, -7.28, 29.72], [-7.52, 2.68, 28.26], [-3.38, -6.78, 47.36], [-0.57, -5.72, 48.5], [-1.43, -7.55, 47.51], [-0.28, -4.64, 47.34], [-1.3, -3.44, 47.11], [-4.14, -3.63, 46.04], [-1.77, -1.62, 46.0], [-2.37, -9.27, 45.96], [-0.37, -5.71, 45.99], [-8.5, -2.84, 45.69], [-7.93, -1.34, 45.32], [-3.77, -3.8, 44.5], [-2.84, -2.55, 44.02], [-3.15, -5.24, 44.04], [-5.24, -3.6, 43.75], [-1.12, -9.04, 43.69], [-7.74, -1.15, 43.73], [-1.69, -7.04, 42.62], [-2.68, -5.77, 42.57], [-1.64, -2.12, 41.88], [-1.89, -4.61, 41.75], [-4.0, -6.15, 41.67], [-8.43, -3.77, 41.59], [-1.66, 0.84, 41.49], [-8.35, -0.65, 41.4], [-0.82, -9.89, 40.67], [-4.54, -3.46, 40.55], [-1.69, -2.92, 39.58], [-3.18, -5.02, 39.53], [-0.98, -6.43, 39.4], [-0.95, -9.16, 39.21], [-3.22, -7.69, 39.18], [-1.65, -7.78, 38.74], [-1.53, -2.69, 37.99], [-4.59, -5.45, 37.54], [-2.23, -1.31, 37.51], [-2.21, -4.04, 37.32], [-8.72, -0.12, 37.2], [-1.49, -7.55, 37.15], [-7.34, -1.67, 36.17], [-2.36, -0.57, 36.06], [-3.55, -4.49, 35.32], [-5.6, -3.31, 35.23], [-3.46, -1.36, 35.13], [-7.89, 1.02, 35.05], [-1.29, -5.86, 34.97], [-1.55, -8.34, 34.84], [-0.49, -4.71, 34.14], [-1.47, -3.43, 34.1], [-4.15, -3.88, 33.05], [-2.04, -1.4, 33.03], [-2.03, 1.14, 32.98], [-8.76, 0.06, 32.67], [-9.03, -2.64, 32.68], [-8.12, -1.36, 32.21], [-3.89, -3.82, 31.46], [-2.93, -2.57, 31.05], [-3.5, -5.3, 30.91], [-5.36, -3.45, 30.8], [-1.38, -8.92, 30.65], [-7.75, -1.57, 30.68], [-2.21, -7.23, 29.56], [-2.51, -5.66, 29.6], [-1.05, -2.7, 29.3], [-1.18, -4.79, 29.77], [-3.44, -5.07, 28.38]], "relaxed_positions_A": [[-7.2, 1.31, 7.51], [-4.76, -1.33, 7.5], [-3.0, -0.0, 8.58], [-4.63, -2.67, 8.4], [-8.7, 2.35, 9.31], [-3.28, -2.35, 9.33], [-1.96, -4.98, 10.1], [-1.32, -0.35, 10.11], [-1.64, -2.67, 10.98], [-3.27, -5.33, 11.02], [-3.52, -4.01, 11.93], [-8.45, 4.0, 11.93], [-2.73, -1.33, 12.62], [-0.54, -4.01, 12.62], [-4.63, -2.67, 13.54], [-8.98, 0.0, 13.54], [-4.31, -0.38, 14.47], [-7.66, 0.38, 14.47], [-0.32, -2.29, 15.17], [-2.95, -3.04, 15.17], [-3.27, -5.33, 16.09], [-1.63, -2.67, 16.09], [-1.9, -1.32, 17.02], [-1.37, -4.01, 17.02], [-7.08, 1.32, 17.72], [-4.89, -1.32, 17.72], [-2.99, 0.0, 18.65], [-4.63, -2.67, 18.65], [-8.66, 2.29, 19.57], [-3.31, -2.29, 19.57], [-1.95, -4.96, 20.27], [-1.32, -0.38, 20.27], [-1.63, -2.67, 21.2], [-3.27, -5.33, 21.2], [-3.53, -4.0, 22.11], [-8.45, 3.99, 22.1], [-2.73, -1.34, 22.86], [-0.5, -4.09, 22.78], [-4.65, -2.63, 23.78], [-8.97, -0.04, 23.77], [-4.29, -0.37, 24.68], [-7.75, 0.38, 24.77], [-0.39, -2.18, 25.05], [-2.97, -3.08, 25.42], [-3.29, -5.43, 26.18], [-1.54, -2.68, 26.1], [-1.66, -1.44, 27.2], [-1.01, -3.99, 26.92], [-1.77, -9.35, 7.51], [-7.48, 4.01, 7.5], [-6.27, -5.33, 8.58], [-7.35, 2.66, 8.4], [-3.27, -8.32, 9.31], [-6.0, 2.98, 9.33], [-4.68, 0.36, 10.1], [-4.59, -5.69, 10.11], [-4.35, 2.67, 10.98], [-5.99, -0.0, 11.02], [-6.23, 1.33, 11.93], [-3.01, -6.66, 11.93], [-6.0, -6.66, 12.62], [-3.26, 1.33, 12.62], [-7.34, 2.67, 13.54], [-2.99, 0.0, 13.54], [-7.58, -5.71, 14.47], [-1.68, 0.38, 14.47], [-3.59, -7.62, 15.17], [-5.67, 2.29, 15.17], [-5.99, 0.0, 16.09], [-4.35, 2.67, 16.09], [-5.17, -6.66, 17.02], [-4.09, 1.32, 17.02], [-1.65, -9.35, 17.72], [-7.61, 4.01, 17.72], [-6.26, -5.33, 18.65], [-7.34, 2.67, 18.65], [-3.23, -8.38, 19.57], [-6.03, 3.04, 19.57], [-4.67, 0.38, 20.27], [-4.59, -5.71, 20.27], [-4.35, 2.67, 21.2], [-5.99, 0.0, 21.2], [-6.24, 1.34, 22.1], [-3.0, -6.66, 22.12], [-6.05, -6.63, 22.71], [-3.27, 1.33, 22.84], [-7.32, 2.65, 23.62], [-3.01, 0.0, 23.77], [-7.5, -5.69, 24.65], [-1.68, 0.4, 24.7], [-3.66, -7.72, 25.45], [-5.85, 2.35, 25.34], [-6.97, 0.86, 27.02], [-4.54, 2.75, 26.26], [-5.36, -6.43, 26.95], [-4.49, 1.6, 27.37], [-4.49, -4.02, 7.51], [-2.04, -6.66, 7.5], [-0.28, -5.33, 8.58], [-1.91, -8.0, 8.4], [-5.99, -2.98, 9.31], [-0.57, -7.69, 9.33], [-7.95, -4.98, 10.1], [-7.3, -0.35, 10.11], [-7.62, -2.67, 10.98], [-0.0, -0.0, 11.02], [-0.8, -9.34, 11.93], [-5.73, -1.33, 11.93], [-8.72, -1.33, 12.62], [-6.52, -4.01, 12.62], [-1.91, -8.0, 13.54], [-6.26, -5.33, 13.54], [-1.59, -5.71, 14.47], [-4.95, -4.96, 14.47], [-6.3, -2.29, 15.17], [-8.94, -3.04, 15.17], [0.0, 0.0, 16.09], [-7.62, -2.67, 16.09], [-7.88, -1.32, 17.02], [-7.36, -4.01, 17.02], [-4.37, -4.01, 17.72], [-2.17, -6.66, 17.72], [-8.98, 0.0, 18.65], [-1.91, -8.0, 18.65], [-5.94, -3.04, 19.57], [-0.59, -7.62, 19.57], [-7.94, -4.96, 20.27], [-7.3, -0.38, 20.27], [-7.62, -2.67, 21.2], [0.0, 0.0, 21.2], [-0.81, -9.35, 22.13], [-5.72, -1.32, 22.12], [-8.64, -1.4, 22.91], [-6.52, -3.95, 22.82], [-1.93, -8.03, 23.8], [-6.23, -5.32, 23.68], [-1.62, -5.75, 24.62], [-4.86, -5.01, 24.5], [-6.23, -2.8, 25.64], [-8.91, -3.05, 25.56], [-9.19, -5.37, 26.12], [-7.58, -2.8, 26.52], [-7.66, -1.39, 27.32], [-7.61, -4.13, 27.57], [-7.48, 1.24, 47.38], [-4.67, 2.29, 48.53], [-5.53, 0.46, 47.54], [-4.93, -7.29, 47.36], [-5.95, -6.1, 47.13], [-8.23, 4.39, 46.07], [-6.42, -4.28, 46.03], [-6.46, -1.25, 45.99], [-4.47, 2.31, 46.02], [-3.9, -0.16, 45.72], [-3.33, 1.34, 45.34], [-7.87, 4.21, 44.52], [-7.49, -5.2, 44.04], [-7.24, 2.78, 44.07], [-0.63, -0.92, 43.78], [-5.22, -1.03, 43.72], [-3.14, 1.53, 43.76], [-5.78, 0.98, 42.64], [-6.78, 2.25, 42.59], [-6.29, -4.78, 41.91], [-5.99, 3.41, 41.78], [-8.09, 1.86, 41.7], [-3.82, -1.09, 41.62], [-6.31, -1.81, 41.52], [-3.74, 2.03, 41.43], [-4.92, -1.88, 40.69], [-8.64, 4.55, 40.58], [-6.34, -5.57, 39.6], [-7.27, 3.0, 39.55], [-5.08, 1.59, 39.43], [-5.05, -1.15, 39.24], [-7.32, 0.32, 39.21], [-5.75, 0.24, 38.76], [-6.18, -5.34, 38.01], [-8.69, 2.57, 37.57], [-6.88, -3.96, 37.53], [-6.86, -6.69, 37.35], [-4.67, -8.11, 37.22], [-5.59, 0.46, 37.17], [-2.74, 1.01, 36.2], [-7.01, -3.23, 36.08], [-7.64, 3.53, 35.34], [-1.0, -0.63, 35.26], [-8.11, -4.01, 35.16], [-3.84, -6.97, 35.08], [-5.39, 2.15, 35.0], [-5.64, -0.33, 34.87], [-5.14, -7.37, 34.17], [-6.12, -6.09, 34.11], [-8.23, 4.11, 33.03], [-6.68, -4.06, 33.07], [-6.69, -1.51, 32.97], [-4.74, -7.93, 32.69], [-4.44, 0.03, 32.7], [-3.53, 1.31, 32.23], [-7.96, 4.25, 31.45], [-7.54, -5.2, 31.04], [-7.6, 2.77, 30.8], [-0.73, -0.73, 30.79], [-5.52, -0.89, 30.71], [-3.21, 1.12, 30.68], [-6.3, 0.84, 29.4], [-6.57, 2.42, 29.51], [-5.8, -5.2, 29.11], [-5.87, -7.28, 29.69], [-7.54, 2.78, 28.22], [-3.41, -6.76, 47.38], [-0.6, -5.71, 48.53], [-1.46, -7.54, 47.54], [-0.3, -4.63, 47.36], [-1.33, -3.43, 47.13], [-4.16, -3.61, 46.07], [-1.8, -1.61, 46.03], [-2.39, -9.25, 45.99], [-0.4, -5.69, 46.02], [-8.52, -2.83, 45.72], [-7.95, -1.32, 45.34], [-3.8, -3.79, 44.52], [-2.86, -2.54, 44.04], [-3.17, -5.22, 44.07], [-5.26, -3.59, 43.78], [-1.14, -9.03, 43.72], [-7.77, -1.14, 43.76], [-1.71, -7.02, 42.64], [-2.71, -5.76, 42.59], [-1.66, -2.11, 41.91], [-1.91, -4.59, 41.78], [-4.02, -6.14, 41.7], [-8.45, -3.76, 41.62], [-1.68, 0.86, 41.52], [-8.37, -0.64, 41.43], [-0.84, -9.88, 40.69], [-4.57, -3.45, 40.58], [-1.72, -2.9, 39.6], [-3.2, -5.0, 39.55], [-1.0, -6.41, 39.43], [-0.98, -9.15, 39.24], [-3.25, -7.68, 39.21], [-1.68, -7.76, 38.76], [-1.56, -2.68, 38.01], [-4.62, -5.43, 37.57], [-2.25, -1.29, 37.53], [-2.23, -4.03, 37.35], [-8.74, -0.11, 37.22], [-1.51, -7.54, 37.17], [-7.36, -1.65, 36.2], [-2.39, -0.56, 36.08], [-3.57, -4.47, 35.34], [-5.62, -3.29, 35.26], [-3.48, -1.35, 35.16], [-7.91, 1.03, 35.08], [-1.31, -5.85, 35.0], [-1.57, -8.33, 34.87], [-0.51, -4.7, 34.17], [-1.5, -3.42, 34.11], [-4.2, -3.87, 33.04], [-2.05, -1.38, 33.08], [-2.07, 1.17, 32.97], [-8.8, 0.08, 32.69], [-9.07, -2.62, 32.66], [-8.15, -1.34, 32.22], [-3.9, -3.79, 31.45], [-2.89, -2.58, 31.07], [-3.51, -5.28, 30.89], [-5.34, -3.38, 30.74], [-1.48, -8.87, 30.67], [-7.78, -1.49, 30.67], [-2.25, -7.19, 29.46], [-2.52, -5.62, 29.57], [-1.08, -2.67, 29.33], [-1.17, -4.77, 29.76], [-3.45, -4.97, 28.37]], "largest_force_eV_per_A": 0.027}, "notes_on_the_results": {"warnings": ["The joined cell has rearranged, moving an atom of Ca in CaCrO₄ by 1.5 Å and an atom of O in La₂Si₂O₇ by 1.4 Å, and another search could end elsewhere."]}, "run_times": ["structure search with the learned potential PET-MAD and D3 (276 atoms): 1,233 s on 16 vCPUs (AMD EPYC).", "r²SCAN+rVV10 potentials and edges of a bulk crystal in our DFT code, 2 runs (12 to 44 atoms): 6 to 11 s each on 16 vCPUs (AMD EPYC, Intel Xeon).", "HSE06 band edges of a bulk crystal in our DFT code (12 atoms): 11 s on 16 vCPUs (Intel Xeon).", "HSE06 band edges of a bulk crystal in our DFT code (44 atoms): 19 s on 60 vCPUs (AMD EPYC).", "r²SCAN+rVV10 relaxation of a slab in our DFT code, 5 runs (132 to 276 atoms): 100 to 1,563 s each on 16 vCPUs (AMD EPYC).", "r²SCAN+rVV10 single point of a slab in our DFT code, 5 runs (132 to 276 atoms): 73 to 626 s each on 16 vCPUs (AMD EPYC, Intel Xeon)."]}